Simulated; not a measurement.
{"formula": "FeSbO2At", "space_group": "P2_1/m", "property": "magnetic ground state among collinear orders", "method": {"name": "r²SCAN+rVV10", "program": "dft", "known_error": "On insulators without a U in our tests, it told rightly whether a magnet has a net moment or is an antiferromagnet in 124 of 135, missed measured ordered moments by 0.4 μB on average, and gave an order to 9 of 22 that really have none."}, "notes": ["The moments are spins alone, and a site's is that within a sphere whose radius is about 0.4 of its atom's shortest bond.", "A label such as O1 counts that element's sites, in the structure's order.", "The values with spin–orbit coupling rest on a further run, with no atom moved and the spins started along c. All the others leave it out.", "Nearly all the compounds of At from which the hull is built are copies of like elements' compounds, so a missing competing phase is likelier than usual.", "Spin–orbit coupling, left out unless a result names it, is strong in At. In our r²SCAN tests it raised four astatides' formation energies by 0.2 eV per At atom, lowered KAtF₄'s by as much, and narrowed the astatides' gaps by up to 0.9 eV.", "Without a U, the gap in r²SCAN+rVV10 of a compound with moments on an open d shell can be several times too narrow."], "caution": "Some of these results are doubtful; see the notes after them.", "structure": {"cell": {"a": 6.84, "b": 4.148, "c": 7.73, "beta": 99.5}, "sites": [["Fe", "2e", 0.1326, 0.25, 0.0717], ["Sb", "2e", 0.6374, 0.25, 0.1533], ["O", "2e", 0.3947, 0.25, 0.9499], ["O", "2e", 0.8395, 0.25, -0.007], ["At", "2e", 0.2308, 0.25, 0.4176]], "relaxed_in": "r²SCAN+rVV10", "starting_structure": "a guess, made by putting other elements into another crystal's structure, with its cell estimated from like compounds, by learned potentials and a fit to DFT's volumes"}, "values": {"magnetic_order": "antiferromagnetic", "kind_of_order_is_decided_in_this_method": true, "net_moment_μB_per_formula_unit": 0.0, "site_moments_μB": {"Fe": [3.25, -3.25], "O1": [0.04, -0.04], "O2": [0.14, -0.14], "At": [0.07, -0.07]}, "with_spin_orbit": {"sizes_of_spin_moments_μB": {"Fe": 3.23}}, "without_it_on_the_same_k_points": {"sizes_of_spin_moments_μB": {"Fe": 3.25}}, "list_of_orders": [{"order": "the ground state's order (spins opposed in none of the Fe–Fe pairs at 2.85 Å, none at 4.15 Å, none at 5.72 Å, none at 6.84 Å and all at 7.44 Å)", "energy_meV_per_magnetic_atom": -2.0}, {"order": "spins opposed in none of the Fe–Fe pairs at 2.85 Å, none at 4.15 Å, all at 5.72 Å, all at 6.84 Å and all at 7.44 Å", "energy_meV_per_magnetic_atom": -1.7}, {"order": "spins opposed in none of the Fe–Fe pairs at 2.85 Å, none at 4.15 Å, all at 5.72 Å, all at 6.84 Å and none at 7.44 Å", "energy_meV_per_magnetic_atom": -0.5}, {"order": "parallel spins", "energy_meV_per_magnetic_atom": 0}, {"order": "spins opposed in half of the Fe–Fe pairs at 2.85 Å, all at 4.15 Å, half at 5.72 Å, none at 6.84 Å and half at 7.44 Å", "energy_meV_per_magnetic_atom": 49}]}, "ground_state": {"method": "r²SCAN+rVV10", "program": "dft", "energy_above_hull_meV_per_atom": 201}, "notes_on_the_results": {"notes": ["By their coarse meshes of k-points, the list's energies can be several meV off.", "Spins are parallel out to 6.84 Å, and opposed in all of the Fe–Fe pairs at 7.44 Å and in all at 7.73 Å. The spins form (001) layers 1.1 to 6.5 Å apart, two up and two down. The pairs that O bridges at over 140° are Fe–O–Fe at 4.15 Å (150°), all parallel.", "This is the lowest state found from 12 collinear starts. The list's distances and energies, per Fe, are from rougher runs with fewer k-points, on the structure relaxed from parallel spins. With the two compared states relaxed and with the full k-points, this state lies 2.0 meV per Fe below parallel spins. The list leaves out further states, from +49 up.", "The ground state's band edges weren't searched for again with spin–orbit coupling, so its gap with that may be too wide."]}}